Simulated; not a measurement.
{"material": "P-3m1 BaMg₂P₂(0001) on P4mm PbTiO₃(100)", "family": "junctions of semiconductors and insulators", "design": {"substrate": "PbTiO3", "film": "BaMg2P2", "fit": 1}, "method": "One abrupt interface between two stoichiometric slabs in vacuum, at 0 K, with the film strained to the substrate. Indices are on the axes of each space group's standard setting. Each crystal was relaxed beforehand in r²SCAN+rVV10 in VASP. The learned potential PET-MAD ranked its faces and endings, and with D3 chose the arrangement, and but for magnetic metals and some other magnets set the film's thinning and inner displacements and each slab's far face, which DFT holds as they are. r²SCAN+rVV10 in our DFT code (PAW, 480 eV, dipole correction) relaxed up to 6 Å on each side of the interface, and the same atoms of each slab alone, for up to three pairs of endings. The values are those of the pair with the highest work of separation less the cost of its two cuts, which is the potential's less what the bare slabs gain in DFT. Band edges are those of the unstrained bulk crystals in HSE06, plus any spin–orbit shift from r²SCAN in VASP, lined up by the atoms' potentials in each slab's middle, and followed to the interface along any field there.", "check_against_measurements": {"summary": "The valence offsets were compared with published measurements on 103 pairs, whatever face was measured, and the conduction offsets on 40, many of them derived from measured gaps. They were 0.91 and 0.93 eV off (root mean square). Half of the valence offsets were within 0.38 eV, but 19 missed by over 1 eV, and the worst by 3.9 eV. Sorted afterwards, those with a face that is said to be made neutral by a partly filled plane, or with a warning of a field, did no better than predicting no change, and those with a gap of over 6 eV were about 1.2 eV off. The work and the dipole are unchecked. About a fifth of the library was added after this comparison: most of its magnets, ordered alloys and semimetals, every crystal of over 24 atoms, and those with Pr, Nd or a noble gas.", "properties": {"valence offset": {"bar": "missed, with a mean error in a change of 0.92 eV, against a bar of 0.35 and 1.76 for predicting no change", "least_change_taken_as_resolved": "0.95 eV"}, "conduction offset": {"bar": "missed, with a mean error in a change of 0.70 eV, against a bar of 0.35 and 1.42 for predicting no change", "least_change_taken_as_resolved": "0.95 eV"}}}, "warnings": ["Nothing tests how far the two crystals would react in time, or whether this interface could be grown. Other faces, endings or oxygen contents can give very different values."], "substrate": {"formula": "PbTiO3", "space_group": "P4mm", "lattice_lengths_A": [3.895, 3.895, 4.133], "face": "(100)", "cells_in_the_ending": 1, "outer_planes_before_relaxing": "TiO₂, PbO at 1.9 Å", "on_the_relaxed_bare_face": "each element's outermost atom lies at a depth of 0.0 Å for O, 0.2 Å for Ti and 1.8 Å for Pb", "hse06_gap_eV": 2.86, "r2scan_rvv10_gap_without_spin_orbit_coupling_eV": 2.0, "spin_orbit_coupling_included": true, "bare_ionisation_energy_eV": 6.12, "bare_electron_affinity_eV": 3.27}, "film": {"formula": "BaMg2P2", "space_group": "P-3m1", "lattice_lengths_A": [4.35, 4.35, 7.578], "face": "(0001)", "cells_in_the_ending": 1, "outer_planes_before_relaxing": "Mg, P at 0.8 Å, Ba at 2.9 Å", "on_the_relaxed_bare_face": "each element's outermost atom lies at a depth of 0.0 Å for Mg, 0.6 Å for P and 2.8 Å for Ba", "note": "The lattice lengths are the unstrained crystal's, and the bare levels the strained film's.", "hse06_gap_eV": 1.76, "r2scan_rvv10_gap_without_spin_orbit_coupling_eV": 1.44, "spin_orbit_coupling_included": true, "bare_ionisation_energy_eV": 4.32, "bare_electron_affinity_eV": 2.56}, "fit": "2 cells of BaMg₂P₂(0001) on 2 of PbTiO₃(100), with [11-20] along [001], in 32.2 Å² and 80 atoms; the film is strained by +3.4% and −5.0% in the plane and +0.7% along its normal", "values": {"valence_offset_eV": 1.54, "conduction_offset_eV": 0.44, "work_of_separation_J_per_m2": 1.59, "shortest_distance_across_A": 2.05, "interface_dipole_eV": -0.26, "alignment": "staggered (type II), with the lower conduction edge in PbTiO₃ and the higher valence edge in BaMg₂P₂"}, "standard_errors": {}, "definitions": {"valence_offset_eV": "The film's valence edge less the substrate's.", "conduction_offset_eV": "The film's conduction edge less the substrate's.", "work_of_separation_J_per_m2": "The energy to part the interface into two relaxed slabs, with the film still strained.", "shortest_distance_across_A": "The shortest distance between an atom of the substrate and one of the film.", "interface_dipole_eV": "How far joining raises the film's levels against the substrate's, from where a common vacuum level puts them."}, "search": ["the learned potential PET-MAD, with D3's dispersion, relaxed 32 placings of 2 pairs of endings, and has a work of separation of 1.56 J/m² for this one", "PbTiO₃ ends, before relaxing and in one cell of its face, in TiO₂, PbO at 1.9 Å", "BaMg₂P₂ ends, before relaxing and in one cell of its face, in Mg, P at 0.8 Å, Ba at 2.9 Å"], "other_endings": ["in the same DFT with PbTiO₃ ending in PbO, TiO₂ at 1.9 Å, which ranks 0.45 J/m² behind: valence offset +1.39 eV, conduction offset +0.29 eV, dipole +0.58 eV and work of separation 1.14 J/m², with a bare ionisation energy of 5.13 eV for PbTiO₃ and Mg–O nearest across (its joined cell's furthest atom, of Mg, moved 0.54 Å)"], "bonding": "shortest distance across 2.05 Å (Mg–O, the film's atom first); contacts within 1.17 times their covalent radii and 0.7 Å of both atoms' shortest: Mg–O 12.4 per nm² at 2.05–2.41 Å, P–Ti 6.2 per nm² at 2.64–2.66 Å, Mg–Ti 3.1 per nm² at 2.75 Å", "structure": {"cell_A": [[0.0, 4.133, 0.0], [-7.791, 0.0, 0.0], [0.0, 0.0, 53.76]], "symbols": "Pb O Ti O O Pb O Ti O O Pb O Ti O O Pb O Ti O O Pb O Ti O O Pb O Ti O O Pb O Ti O O Pb O Ti O O Pb O Ti O O Pb O Ti O O Mg P Ba P Mg Mg P Ba P Mg Mg P Ba P Mg Mg P Ba P Mg Mg P Ba P Mg Mg P Ba P Mg", "substrate_atoms": 50, "positions_from_the_learned_potential_A": [[-3.89, 3.96, 6.81], [-1.95, 2.58, 6.8], [-1.94, 2.21, 8.64], [-1.95, 0.44, 8.66], [-3.9, 2.58, 8.68], [-3.89, 4.12, 10.67], [-1.95, 2.56, 10.65], [-1.95, 2.23, 12.58], [-1.95, 0.44, 12.58], [-3.9, 2.54, 12.58], [-3.9, 0.02, 14.53], [-1.95, 2.54, 14.53], [-1.95, 2.23, 16.48], [-1.95, 0.44, 16.48], [-3.9, 2.54, 16.48], [-3.9, 0.02, 18.43], [-1.95, 2.54, 18.43], [-1.95, 2.21, 20.36], [-1.96, 0.43, 20.37], [-3.9, 2.55, 20.38], [-3.88, 0.02, 22.28], [-1.93, 2.47, 22.29], [-2.02, 2.07, 24.26], [-1.95, 0.3, 24.14], [-3.85, 2.38, 24.35], [-7.78, 3.96, 6.81], [-5.85, 2.58, 6.8], [-5.84, 2.21, 8.64], [-5.85, 0.44, 8.66], [-0.0, 2.58, 8.68], [-7.78, 4.12, 10.67], [-5.85, 2.56, 10.65], [-5.84, 2.23, 12.58], [-5.84, 0.44, 12.58], [0.0, 2.54, 12.58], [0.0, 0.02, 14.53], [-5.84, 2.54, 14.53], [-5.84, 2.23, 16.48], [-5.84, 0.44, 16.48], [0.0, 2.54, 16.48], [0.0, 0.02, 18.43], [-5.84, 2.54, 18.43], [-5.85, 2.25, 20.37], [-5.82, 0.48, 20.38], [-7.79, 2.55, 20.37], [-0.09, 0.02, 22.3], [-5.83, 2.64, 22.34], [-5.93, 2.4, 24.26], [-5.8, 0.62, 24.34], [-0.02, 2.63, 24.31], [-5.85, 3.36, 46.96], [-4.5, 1.3, 46.39], [-7.09, 1.3, 44.2], [-5.78, 3.37, 42.09], [-4.43, 1.3, 41.33], [-5.8, 3.37, 39.47], [-4.46, 1.3, 38.71], [-7.07, 1.3, 36.59], [-5.78, 3.37, 34.47], [-4.43, 1.3, 33.7], [-5.8, 3.37, 31.85], [-4.46, 1.3, 31.08], [-7.03, 1.25, 28.96], [-5.65, 3.07, 26.85], [-4.28, 0.91, 25.9], [-1.95, 1.3, 46.96], [-0.61, 3.36, 46.39], [-3.2, 3.37, 44.2], [-1.88, 1.3, 42.09], [-0.54, 3.37, 41.33], [-1.91, 1.3, 39.47], [-0.57, 3.37, 38.71], [-3.17, 3.37, 36.59], [-1.88, 1.3, 34.47], [-0.54, 3.37, 33.7], [-1.91, 1.3, 31.85], [-0.57, 3.37, 31.08], [-3.15, 3.42, 28.94], [-1.74, 1.59, 26.84], [-0.33, 3.72, 26.0]], "relaxed_positions_A": [[-3.89, 3.96, 6.81], [-1.95, 2.58, 6.8], [-1.94, 2.21, 8.64], [-1.95, 0.44, 8.66], [-3.9, 2.58, 8.68], [-3.89, 4.12, 10.67], [-1.95, 2.56, 10.65], [-1.95, 2.23, 12.58], [-1.95, 0.44, 12.58], [-3.9, 2.54, 12.58], [-3.9, 0.02, 14.53], [-1.95, 2.54, 14.53], [-1.95, 2.23, 16.48], [-1.95, 0.44, 16.48], [-3.9, 2.54, 16.48], [-3.9, 0.02, 18.43], [-1.95, 2.54, 18.43], [-1.96, 2.21, 20.37], [-1.95, 0.43, 20.37], [-3.89, 2.54, 20.38], [-3.91, 0.02, 22.32], [-1.92, 2.46, 22.3], [-2.02, 2.06, 24.26], [-1.92, 0.28, 24.19], [-3.85, 2.35, 24.33], [-7.78, 3.96, 6.81], [-5.85, 2.58, 6.8], [-5.84, 2.21, 8.64], [-5.85, 0.44, 8.66], [-0.0, 2.58, 8.68], [-7.78, 4.12, 10.67], [-5.85, 2.56, 10.65], [-5.84, 2.23, 12.58], [-5.84, 0.44, 12.58], [0.0, 2.54, 12.58], [0.0, 0.02, 14.53], [-5.84, 2.54, 14.53], [-5.84, 2.23, 16.48], [-5.84, 0.44, 16.48], [0.0, 2.54, 16.48], [0.0, 0.02, 18.43], [-5.84, 2.54, 18.43], [-5.85, 2.24, 20.38], [-5.82, 0.47, 20.38], [-7.79, 2.55, 20.36], [-0.09, 0.02, 22.29], [-5.83, 2.63, 22.33], [-5.94, 2.39, 24.27], [-5.79, 0.6, 24.32], [-0.02, 2.6, 24.31], [-5.92, 3.38, 46.98], [-4.58, 1.32, 46.41], [-7.17, 1.32, 44.22], [-5.85, 3.39, 42.11], [-4.51, 1.32, 41.35], [-5.88, 3.39, 39.49], [-4.54, 1.32, 38.73], [-7.14, 1.32, 36.61], [-5.85, 3.39, 34.49], [-4.51, 1.32, 33.72], [-5.88, 3.39, 31.87], [-4.54, 1.32, 31.1], [-7.11, 1.25, 28.97], [-5.69, 3.05, 26.83], [-4.3, 0.92, 25.91], [-2.03, 1.32, 46.98], [-0.68, 3.38, 46.41], [-3.27, 3.39, 44.22], [-1.96, 1.32, 42.11], [-0.62, 3.39, 41.35], [-1.99, 1.32, 39.49], [-0.64, 3.39, 38.73], [-3.25, 3.39, 36.61], [-1.96, 1.32, 34.49], [-0.62, 3.39, 33.72], [-1.99, 1.32, 31.87], [-0.64, 3.39, 31.1], [-3.22, 3.46, 28.97], [-1.78, 1.66, 26.85], [-0.39, 3.77, 25.95]], "largest_force_eV_per_A": 0.035}, "run_times": ["structure search with the learned potential PET-MAD and D3 (80 atoms): 202 s on 16 vCPUs (AMD EPYC).", "r²SCAN+rVV10 potentials and edges of a bulk crystal in our DFT code, 2 runs (5 atoms): 4 s each on 16 vCPUs (AMD EPYC).", "HSE06 band edges of a bulk crystal in our DFT code, 2 runs (5 atoms): 8 to 10 s each on 16 vCPUs (AMD EPYC).", "r²SCAN+rVV10 relaxation of a slab in our DFT code, 5 runs (30 to 80 atoms): 25 to 246 s each on 16 vCPUs (AMD EPYC, Intel Xeon).", "r²SCAN+rVV10 single point of a slab in our DFT code, 5 runs (30 to 80 atoms): 23 to 165 s each on 16 vCPUs (AMD EPYC, Intel Xeon)."]}